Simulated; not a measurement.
{"series": "Ordered monolayers: R = octyl; bare Ta(110); 4.35 molecules per nm²", "what_changes": "the head", "about": "These values are gathered from the members' own records, and the series may have further members that aren't given here. A pair of members is compared in the methods that have both. The methods disagree on it if two put it in opposite orders, each by more than any stated margin, and it's otherwise too close to tell if one is within that margin. Signs are counted likewise. A percentage is null where the mean size is within the margin. Agreement between methods doesn't show that they're right.", "quantities": [{"quantity": "the energy of the equation, per molecule, in eV", "methods_and_checks": ["Plane-wave PAW DFT in VASP 6.6.1, at 0 K with no vibrations. rev-vdW-DF2 relaxed the structures, and r²SCAN+rVV10, optB88-vdW and BEEF-vdW are single points on those. These calculations missed our marks against measured monolayers, as their changes of work function are off by 69 to 87%, mostly too negative, and their energies are unchecked. A second, harder search of 55 random layers found a packing over 0.1 eV lower for 3 of them, by up to 0.3 eV (16%). It moved their changes of work function, which depend strongly on the packing, by about 0.14 eV (12%) on average, and by up to 1.6 eV."], "members": [{"member": "R–COOH → RCOO* + ½ H₂", "note": "A carboxylate has bent over, and binds through its carbon too, with two single C–O bonds. Its dipole is unlike the upright form's.", "rev-vdW-DF2": -3.91, "r²SCAN+rVV10": -4.32, "optB88-vdW": -4.18, "BEEF-vdW": -3.3}, {"member": "R–C≡CH → RCC* + ½ H₂", "rev-vdW-DF2": -4.56, "r²SCAN+rVV10": -4.98, "optB88-vdW": -4.66, "BEEF-vdW": -4.11}, {"member": "R–NH₂ → RNH₂*", "rev-vdW-DF2": -1.57, "r²SCAN+rVV10": -1.64, "optB88-vdW": -1.82, "BEEF-vdW": -1.3}, {"member": "R–OH → RO* + ½ H₂", "rev-vdW-DF2": -2.8, "r²SCAN+rVV10": -2.98, "optB88-vdW": -3.08, "BEEF-vdW": -2.45}, {"member": "R–PO(OH)₂ → RPO₃* + H₂", "rev-vdW-DF2": -4.39, "r²SCAN+rVV10": -4.72, "optB88-vdW": -4.83, "BEEF-vdW": -4.09}, {"member": "R–PO(OH)₂ → RPO₃H* + ½ H₂", "rev-vdW-DF2": -3.64, "r²SCAN+rVV10": -3.87, "optB88-vdW": -4.07, "BEEF-vdW": -3.25}, {"member": "R–SH → RS* + ½ H₂", "rev-vdW-DF2": -3.37, "r²SCAN+rVV10": -3.66, "optB88-vdW": -3.53, "BEEF-vdW": -3.0}, {"member": "R–SO₃H → RSO₃* + ½ H₂", "rev-vdW-DF2": -3.07, "r²SCAN+rVV10": -3.3, "optB88-vdW": -3.45, "BEEF-vdW": -2.73}], "agreement": {"margin": 0.1, "all methods": {"on_each_member's_sign": {"agree": 8, "disagree": 0}, "on_each_pair's_order": {"agree": 25, "disagree": 1, "too_close_to_tell": 2}}, "r²SCAN+rVV10 against rev-vdW-DF2": {"on_each_member's_sign": {"agree": 8, "disagree": 0}, "on_each_pair's_order": {"agree": 28, "disagree": 0}, "mean_difference": -0.27, "mean_absolute_difference_as_percent_of_the_mean_size": 7.9, "mean_absolute_difference_in_changes_between_members_as_percent_of_their_mean_size": 12.5}, "optB88-vdW against rev-vdW-DF2": {"on_each_member's_sign": {"agree": 8, "disagree": 0}, "on_each_pair's_order": {"agree": 26, "disagree": 1, "too_close_to_tell": 1}, "mean_difference": -0.289, "mean_absolute_difference_as_percent_of_the_mean_size": 8.5, "mean_absolute_difference_in_changes_between_members_as_percent_of_their_mean_size": 13.0}, "BEEF-vdW against rev-vdW-DF2": {"on_each_member's_sign": {"agree": 8, "disagree": 0}, "on_each_pair's_order": {"agree": 26, "disagree": 0, "too_close_to_tell": 2}, "mean_difference": 0.385, "mean_absolute_difference_as_percent_of_the_mean_size": 11.3, "mean_absolute_difference_in_changes_between_members_as_percent_of_their_mean_size": 10.4}}}, {"quantity": "the change of work function, in eV", "methods_and_checks": ["Plane-wave PAW DFT in VASP 6.6.1, at 0 K with no vibrations. rev-vdW-DF2 relaxed the structures, and r²SCAN+rVV10, optB88-vdW and BEEF-vdW are single points on those. These calculations missed our marks against measured monolayers, as their changes of work function are off by 69 to 87%, mostly too negative, and their energies are unchecked. A second, harder search of 55 random layers found a packing over 0.1 eV lower for 3 of them, by up to 0.3 eV (16%). It moved their changes of work function, which depend strongly on the packing, by about 0.14 eV (12%) on average, and by up to 1.6 eV."], "members": [{"member": "R–COOH → RCOO* + ½ H₂", "note": "A carboxylate has bent over, and binds through its carbon too, with two single C–O bonds. Its dipole is unlike the upright form's.", "rev-vdW-DF2": -1.61, "r²SCAN+rVV10": -1.78, "optB88-vdW": -1.52, "BEEF-vdW": -1.52}, {"member": "R–C≡CH → RCC* + ½ H₂", "rev-vdW-DF2": -1.0, "r²SCAN+rVV10": -1.12, "optB88-vdW": -0.94, "BEEF-vdW": -0.91}, {"member": "R–NH₂ → RNH₂*", "rev-vdW-DF2": -2.8, "r²SCAN+rVV10": -3.02, "optB88-vdW": -2.79, "BEEF-vdW": -2.79}, {"member": "R–OH → RO* + ½ H₂", "rev-vdW-DF2": -2.29, "r²SCAN+rVV10": -2.46, "optB88-vdW": -2.27, "BEEF-vdW": -2.25}, {"member": "R–PO(OH)₂ → RPO₃* + H₂", "rev-vdW-DF2": -2.18, "r²SCAN+rVV10": -2.38, "optB88-vdW": -2.13, "BEEF-vdW": -2.06}, {"member": "R–PO(OH)₂ → RPO₃H* + ½ H₂", "rev-vdW-DF2": -2.48, "r²SCAN+rVV10": -2.68, "optB88-vdW": -2.44, "BEEF-vdW": -2.4}, {"member": "R–SH → RS* + ½ H₂", "rev-vdW-DF2": -2.42, "r²SCAN+rVV10": -2.59, "optB88-vdW": -2.38, "BEEF-vdW": -2.35}, {"member": "R–SO₃H → RSO₃* + ½ H₂", "rev-vdW-DF2": -3.45, "r²SCAN+rVV10": -3.71, "optB88-vdW": -3.41, "BEEF-vdW": -3.22}], "agreement": {"margin": 0.3, "all methods": {"on_each_member's_sign": {"agree": 8, "disagree": 0}, "on_each_pair's_order": {"agree": 22, "disagree": 0, "too_close_to_tell": 6}}, "r²SCAN+rVV10 against rev-vdW-DF2": {"on_each_member's_sign": {"agree": 8, "disagree": 0}, "on_each_pair's_order": {"agree": 22, "disagree": 0, "too_close_to_tell": 6}, "mean_difference": -0.189, "mean_absolute_difference_as_percent_of_the_mean_size": 8.3, "mean_absolute_difference_in_changes_between_members_as_percent_of_their_mean_size": 5.6}, "optB88-vdW against rev-vdW-DF2": {"on_each_member's_sign": {"agree": 8, "disagree": 0}, "on_each_pair's_order": {"agree": 22, "disagree": 0, "too_close_to_tell": 6}, "mean_difference": 0.0438, "mean_absolute_difference_as_percent_of_the_mean_size": 1.9, "mean_absolute_difference_in_changes_between_members_as_percent_of_their_mean_size": 3.3}, "BEEF-vdW against rev-vdW-DF2": {"on_each_member's_sign": {"agree": 8, "disagree": 0}, "on_each_pair's_order": {"agree": 22, "disagree": 0, "too_close_to_tell": 6}, "mean_difference": 0.0912, "mean_absolute_difference_as_percent_of_the_mean_size": 4.0, "mean_absolute_difference_in_changes_between_members_as_percent_of_their_mean_size": 8.3}}}]}